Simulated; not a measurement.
{"formula": "Sc5Sn3P", "space_group": "P6_3/mcm", "property": "plasma frequency and Fermi velocity", "method": {"name": "r²SCAN", "program": "The DFT code and BoltzTraP2 26.3.1", "known_error": "In our tests on 28 metals, its plasma frequencies missed the measured ones by 13% in the median and were mostly too high, most of all in the magnets Fe and FeSn, at 1.7 and 2.6 times the measured."}, "notes": ["BoltzTraP2 interpolated the bands from 297 irreducible k-points. The sums over the Fermi surface are at 300 K, without spin–orbit coupling. The plasma frequency is Drude's, unscreened. All electrons are taken to have one mean free path λ, which isn't calculated. Correlations that make electrons heavier are left out.", "These are the figures of the magnetic order that is given, and can change much with that order."], "caution": "The crystal's structure or ground state is in some doubt; see the notes after the results.", "structure": {"cell": {"a": 8.566, "c": 6.225}, "sites": [["Sc", "4d", "1/3", "2/3", 0], ["Sc", "6g", 0.24, 0, 0.25], ["Sn", "6g", 0.5995, 0, 0.25], ["P", "2b", 0, 0, 0]], "relaxed_in": "r²SCAN", "starting_structure": "a guess, made by putting other elements into another crystal's structure, and relaxing or resizing it with learned potentials"}, "values": {"plasma_frequency_eV": 1.44, "rms_fermi_velocity_1e5_m_per_s": 2.07, "resistivity_times_mean_free_path_1e-16_ohm_m2": 54.8, "lowest_plasma_frequency_eV": 1.36, "highest_plasma_frequency_eV": 1.59, "resistivity_times_mean_free_path_along_best_axis_1e-16_ohm_m2": 39.2, "resistivity_times_mean_free_path_along_worst_axis_1e-16_ohm_m2": 68.4}, "ground_state": {"method": "r²SCAN", "program": "dft", "energy_above_hull_meV_per_atom": 0, "magnetic_order": "antiferromagnetic", "kind_of_order_is_decided_in_this_method": false}, "notes_on_the_results": {"notes": ["The plasma frequency is 1.36 eV in the ab plane and 1.59 along c, with a root mean square of 1.44. On their own k-mesh, these sums have 0.41 states per eV and atom at the Fermi level.", "The resistivity times λ is 68.4 × 10⁻¹⁶ Ω m² in the ab plane and 39.2 along c, with a harmonic mean of 54.8.", "The remaining notes are on the crystal's structure and ground state.", "The magnetic order is undecided, since the lowest states are too close to rank with confidence. Only some starts reach its moments, and DFT often gives such a metal moments that the real one lacks, so this one's may not be real."]}, "run_times": {"this_property": ["r²SCAN single point with band energies, 7 runs (18 atoms, 288 k-points, spin-polarised): from 66 s (bands at 35 k-points) to 2.9 min (bands at 320 k-points) on 16 vCPUs (AMD EPYC), summing to 14 min.", "BoltzTraP2, band interpolation and Boltzmann transport, 4 runs (18 atoms): from 4 s (22 bands, 35 irreducible k-points) to 6 s (20 bands, 297 irreducible k-points) on 4 vCPUs (AMD EPYC), summing to 21 s.", "Together these used 3.8 vCPU-hours."]}}